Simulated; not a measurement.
{"property": "energy of slip along a plane", "host": "BeTe", "host_structure": "zinc-blende", "slip": "slip by 1/2[1 1 0] on (0 0 1)", "series": ["The slip by 1/2[1 1 0] on (0 0 1) in zinc-blende crystals", "Slip in zinc-blende BeTe"], "definition": "It's the generalised stacking-fault energy: the excess over the perfect crystal, for each unit of area, as the crystal above a plane slips on that below. Its highest value is the unstable fault energy, and isn't a dislocation's Peierls barrier. On the straight path the atoms and the cell relax only along the normal. Its second half mirrors its first. No atom relaxes along the vector, and the plane keeps its smallest cell, so a lower route may exist. Where the plane has unlike gaps between its layers of atoms, the curve is for one of them, which the structure shows.", "method": "r²SCAN, with plane waves and PAW, in a leaning periodic cell of 16 atoms with no vacuum, and one slip plane in its 23 Å. The learned potential PET-MAD mapped 165 shifts, up to 1.4 Å to either side of the straight path. It found no route over 4% lower, and r²SCAN's top fell by under 2% when it was shaken and freed sideways. The plane waves faded out smoothly about a cutoff of 300 eV, with Gaussian smearing of 0.05 eV, and energies are taken to zero width. It was relaxed on 7×7×1 (generalised) k-points, and its energy is on 12×12×1. The DFT code's search for lower electronic states ran on each final structure, and included magnetic ones. HSE06, PBEsol and LDA repeated the highest points as single points on r²SCAN's structures, at 300, 300 and 300 eV. The structures were scaled by 0.991 for PBEsol and 0.982 for LDA, which brings the pure host to that functional's own volume. HSE06 took the coarser mesh, and its energies add r²SCAN's change from that to the finer one. There is no spin–orbit coupling, and no vibration or temperature. Neighbours are listed out to 2.99 Å, or to 1.22 times the nearest one's distance if that is more.", "known_errors": "The energy of slip hasn't been checked against measurements. Cells half as long again moved six curves' tops by 0.3% on average. A search on a wider grid, with about four times the points, found no lower unbroken path for any of 20 curves drawn at random.", "geometry_r2SCAN": {"vector_in_the_printed_cells_ang": [0.0, 4.001, 0.0], "its_length_ang": 4.001, "gap_between_the_atomic_planes_ang": 1.415}, "straight_path": {"highest_energy_mJ_per_m2": {"r2SCAN": 2316, "HSE06": 2367, "PBEsol": 2130, "LDA": 2221}, "agreement": "The methods agree on the sign. They span 237, or 10% of their mean size.", "its_share_of_the_vector": 0.5, "steepest_slope_r2SCAN_GPa": 19.32, "curve_r2SCAN": {"share_of_the_vector": [0.071, 0.143, 0.214, 0.286, 0.357, 0.429, 0.5], "energy_mJ_per_m2": [72.7, 292, 657, 1148, 1694, 2148, 2316], "restoring_stress_GPa": [5.1, 10.26, 15.21, 18.78, 18.54, 11.88, 0.0], "expansion_along_the_normal_ang": [0.0, 0.02, 0.06, 0.12, 0.21, 0.3, 0.37], "gap_on_the_mesh_eV": [2.46, 2.32, 1.91, 1.43, 0.8, 0.0, 0.0], "largest_moment_muB": [0.0, 0.0, 0.0, 0.0, 0.0, 0.0, 0.07], "shortest_distance_across_the_plane_ang": ["Te–Be 2.46", "Te–Be 2.50", "Te–Be 2.57", "Te–Be 2.68", "Te–Be 2.84", "Te–Be 3.04", "Te–Be 3.24"]}, "at_the_highest_point_r2SCAN": {"on_the_coarser_mesh_mJ_per_m2": 2322, "nearest_inequivalent_atoms": [{"element": "Te", "height_ang": -3.7, "neighbours_ang": "4 Be at 2.448", "bader_charge_e": -1.57, "moment_muB": -0.0}, {"element": "Be", "height_ang": -2.29, "neighbours_ang": "2 Te at 2.448, 2 Te at 2.498", "bader_charge_e": 1.55, "moment_muB": 0.0}, {"element": "Te", "height_ang": -0.79, "neighbours_ang": "2 Be at 2.498", "bader_charge_e": -1.28, "moment_muB": -0.02}, {"element": "Be", "height_ang": 0.79, "neighbours_ang": "2 Te at 2.510", "bader_charge_e": 1.39, "moment_muB": 0.07}, {"element": "Te", "height_ang": 2.31, "neighbours_ang": "2 Be at 2.466, 2 Be at 2.510", "bader_charge_e": -1.64, "moment_muB": 0.01}, {"element": "Be", "height_ang": 3.75, "neighbours_ang": "2 Te at 2.442, 2 Te at 2.466", "bader_charge_e": 1.55, "moment_muB": 0.0}], "cell_ang": [[4.001, 0.0, 0.0], [0.0, 4.001, 0.0], [0.0, -2.0, 23.0]], "atoms_ang": ["Be 2.000 2.000 0.531", "Te 2.000 0.000 1.938", "Be 0.000 0.000 3.360", "Te 0.000 2.000 4.767", "Be 2.000 2.000 6.187", "Te 2.000 0.000 7.597", "Be 0.000 0.000 9.009", "Te 0.000 2.000 10.506", "Be 2.000 0.000 12.092", "Te 2.000 2.000 13.609", "Be 0.000 2.000 15.051", "Te 0.000 0.000 16.451", "Be 2.000 0.000 17.873", "Te 2.000 2.000 19.280", "Be 0.000 2.000 20.702", "Te 0.000 0.000 22.110"]}}, "perfect_crystal_r2SCAN": {"space_group": "F-43m (216)", "unstrained_cell_to_which_the_indices_refer": {"a_ang": 5.658, "b_ang": 5.658, "c_ang": 5.658, "alpha": 90.0, "beta": 90.0, "gamma": 90.0}, "bulk_modulus_at_fixed_shape_and_sites_GPa": 59, "unstrained_gap_eV": 2.38, "atoms": [{"element": "Be", "neighbours_ang": "4 Te at 2.450", "bader_charge_e": 1.56}, {"element": "Te", "neighbours_ang": "4 Be at 2.450", "bader_charge_e": -1.56}]}, "run_times": ["r²SCAN relaxation of the perfect crystal, in the DFT code (2 atoms): 7 s on 8 vCPUs (AMD EPYC).", "a search of paths of slip on the learned potential PET-MAD (10 atoms): 24 s on 16 vCPUs (AMD EPYC).", "r²SCAN single points of the perfect crystal, in the DFT code (16 atoms): 51 s on 8 vCPUs (Intel Xeon).", "r²SCAN relaxations and single points along a slip, in the DFT code, 2 runs (16 atoms): 226 to 360 s each on 16 vCPUs (Intel Xeon).", "HSE06 single points on r²SCAN's structures, in the DFT code (16 atoms): 98 s on 16 vCPUs (AMD EPYC).", "PBEsol search for the perfect crystal's volume, in the DFT code (2 atoms): 5 s on 8 vCPUs (AMD EPYC).", "PBEsol single points on r²SCAN's structures, in the DFT code (16 atoms): 47 s on 16 vCPUs (Intel Xeon 6975P-C).", "LDA search for the perfect crystal's volume, in the DFT code (2 atoms): 4 s on 8 vCPUs (AMD EPYC).", "LDA single points on r²SCAN's structures, in the DFT code (16 atoms): 75 s on 16 vCPUs (Intel Xeon)."]}